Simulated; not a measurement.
{"title": "Ordered monolayers of R–PO(OH)₂ (R = octadecyl) on bare NiAl(110)", "method": "Plane-wave PAW DFT in VASP 6.6.1, at 0 K with no vibrations. rev-vdW-DF2 relaxed the structures, and r²SCAN+rVV10, optB88-vdW and BEEF-vdW are single points on those. The three vdW-DFs use VASP's recommended PAW datasets at 500 eV, and r²SCAN+rVV10 harder ones at 600 eV. The single points have real-space projectors, a dipole correction and on a metal a finer mesh of k-points than the relaxations. Smearing is Gaussian, of 0.15 eV on a metal and otherwise 0.03, and energies are extrapolated to none. At each density, rigid molecules with extended chains were packed from random starts, the learned potential PET-MAD-S with D3 relaxed and varied the best of those, and DFT relaxed the lowest few. The free molecule is the lowest of up to four conformers, with its chain extended. A second search on the potential began from the lowest arrangements of the heads and their protons that it had found with ethyl tails.", "known_errors": "This kind of calculation missed our marks against measured monolayers, each of which was compared at its measured density, or else at the one with the lowest energy per molecule. For 33 layers the change of work function was off by 0.5 to 0.6 eV (69 to 87%, by the functional), mostly too negative, which is about as poor as guessing one value. Only 8 of those were measured from a clean face, and there rev-vdW-DF2 was off by 0.4 eV (56%). The tilts of 22 were off by 23° (109%), mostly too large. The thicknesses of 13 were off by 18%, and the densities of 18 by 19%, both mostly too small. The energies are unchecked. A second, harder search of 55 random layers found a packing over 0.1 eV lower for 3 of them, by up to 0.3 eV (16%). It moved their changes of work function, which depend strongly on the packing, by about 0.14 eV (12%) on average, and by up to 1.6 eV. Finer k-points moved 16 layers' energies by at most 0.02 eV (0.3% on average). The layer is a perfect crystal with at most three molecules in its cell, on a flat face. So small a cell can space the heads unevenly, which overstates a layer's crowding. A real layer has disordered chains, domains and pinholes, and may rebuild the face, as thiolates do on Cu, Ag and Au by binding adatoms. The search started from the stated form of the head, with acidic protons free to move, so another form may be lower. No barrier to forming the layer, or to its falling apart, was calculated. The energies leave out the entropy that a gas loses on binding, and any solvent, so they don't by themselves say which density forms. ", "face": {"name": "bare NiAl(110)", "made": "The slab was cut from the bulk crystal, with 4 atomic layers. The lowest 2 are held at the bulk's places. It keeps the lattice constants of r²SCAN+rVV10, and was relaxed again in each layer's own cell."}, "molecule": {"formula": "C₁₈H₃₉O₃P", "smiles": "OP(=O)(O)CCCCCCCCCCCCCCCCCC", "R": "octadecyl"}, "equation": "R–PO(OH)₂ → RPO₃H* + ½ H₂", "notation": "* marks what is on the face, and a negative energy is downhill from the clean face and the gas. A tilt is from the face's normal, and the thickness runs from the clean face's highest atom to each molecule's highest, both other than H, and is averaged over the cell's molecules. The change of work function is that of the vacuum level over the face, against that under the slab.", "layers": [{"molecules_per_nm²": 4.33, "area_per_molecule_Å²": 23.1, "molecules_in_the_cell": 1, "k_points": "9×9", "energy_of_the_equation_per_molecule_eV": {"rev-vdW-DF2": -3.77, "r²SCAN+rVV10": -3.79, "optB88-vdW": -4.58, "BEEF-vdW": -3.28}, "energy_per_area_in_rev-vdW-DF2_eV_per_nm²": -16.3, "change_of_work_function_eV": {"rev-vdW-DF2": -1.92, "r²SCAN+rVV10": -2.02, "optB88-vdW": -1.92, "BEEF-vdW": -1.87}, "work_function_of_the_clean_slab_eV": {"rev-vdW-DF2": 4.96, "r²SCAN+rVV10": 4.9, "optB88-vdW": 4.91, "BEEF-vdW": 4.93}, "tilt_of_each_tail_degrees": [39], "thickness_Å": 21.1, "gauche_bonds_within_the_cell's_tails": 0, "each_molecule's_bonds_to_the_face_Å": ["O–Al 1.88, O–Al 1.91"], "packings_relaxed_with_the_potential": 240, "DFT's_other_packings_above_it_eV_per_molecule": [0.0, 0.14]}, {"molecules_per_nm²": 3.46, "area_per_molecule_Å²": 28.9, "molecules_in_the_cell": 2, "k_points": "4×8", "energy_of_the_equation_per_molecule_eV": {"rev-vdW-DF2": -3.61, "r²SCAN+rVV10": -3.67, "optB88-vdW": -4.4, "BEEF-vdW": -2.97}, "energy_per_area_in_rev-vdW-DF2_eV_per_nm²": -12.5, "change_of_work_function_eV": {"rev-vdW-DF2": -1.73, "r²SCAN+rVV10": -1.84, "optB88-vdW": -1.72, "BEEF-vdW": -1.67}, "work_function_of_the_clean_slab_eV": {"rev-vdW-DF2": 4.93, "r²SCAN+rVV10": 4.88, "optB88-vdW": 4.89, "BEEF-vdW": 4.9}, "tilt_of_each_tail_degrees": [53, 54], "thickness_Å": 17.2, "gauche_bonds_within_the_cell's_tails": 0, "each_molecule's_bonds_to_the_face_Å": ["O–Al 1.85, O–Al 1.87", "O–Al 1.92, O–Al 1.95"], "packings_relaxed_with_the_potential": 239, "DFT's_other_packings_above_it_eV_per_molecule": [0.03, 0.15, 0.15]}], "between_the_densities": {"molecules_per_nm²_with_the_lowest_energy_per_molecule": {"rev-vdW-DF2": 4.33, "r²SCAN+rVV10": 4.33, "optB88-vdW": 4.33, "BEEF-vdW": 4.33}, "one_density_is_within_0.05_eV_of_the_lowest_in_every_method": true, "energy_of_each_added_molecule_eV": {"from 3.46 to 4.33 per nm²": {"rev-vdW-DF2": -4.4, "r²SCAN+rVV10": -4.3, "optB88-vdW": -5.3, "BEEF-vdW": -4.5}}, "note": "An added molecule's energy is a small difference between two layers, which magnifies their errors several times."}, "structure_of_one_layer": {"molecules_per_nm²": 4.33, "cell_Å": [[-2.857, 4.041, 0.0], [-2.857, -4.041, 0.0], [0.0, 0.0, 54.0]], "atoms_Å": ["Ni -2.86 2.02 1.00 held", "Al -4.29 0.00 1.00 held", "Ni 0.00 0.00 3.02 held", "Al -1.43 -2.02 3.02 held", "Ni -2.86 -2.02 5.05", "Al -1.43 0.00 5.02", "Ni -2.86 -0.00 6.89", "Al -1.41 2.03 7.38", "Ni -2.86 -2.02 1.00 held", "Al -1.43 0.00 1.00 held", "Ni -2.86 0.00 3.02 held", "Al -1.43 2.02 3.02 held", "Ni -2.86 2.02 5.11", "Al -4.29 0.00 5.01", "Ni 0.01 0.01 6.89", "Al -1.45 -2.01 7.39", "O -4.14 2.07 9.30", "P -2.84 1.72 10.07", "O -1.57 2.00 9.25", "O -2.84 0.21 10.58", "C -2.82 2.65 11.60", "C -1.64 2.32 12.52", "C -1.58 3.27 13.72", "C -0.27 3.15 14.51", "C -0.26 4.01 15.77", "C 1.10 4.06 16.47", "C 1.08 4.84 17.78", "C 2.46 4.99 18.42", "C 2.45 5.72 19.76", "C 3.84 5.89 20.37", "C 3.83 6.60 21.72", "C 5.22 6.77 22.32", "C 5.21 7.46 23.69", "C 6.60 7.63 24.30", "C 6.58 8.31 25.67", "C 7.97 8.48 26.28", "C 7.95 9.13 27.67", "C 9.34 9.30 28.27", "H -2.59 -0.48 9.91", "H -2.80 3.72 11.29", "H -3.79 2.49 12.10", "H -1.72 1.28 12.87", "H -0.71 2.40 11.94", "H -1.69 4.32 13.36", "H -2.44 3.08 14.39", "H -0.08 2.10 14.77", "H 0.57 3.46 13.85", "H -0.58 5.04 15.52", "H -1.02 3.62 16.48", "H 1.46 3.03 16.66", "H 1.84 4.52 15.78", "H 0.40 4.34 18.50", "H 0.65 5.85 17.61", "H 3.13 5.52 17.71", "H 2.92 3.98 18.55", "H 1.80 5.17 20.47", "H 1.98 6.71 19.63", "H 4.32 4.90 20.48", "H 4.48 6.46 19.66", "H 3.35 7.59 21.61", "H 3.19 6.03 22.43", "H 5.86 7.35 21.62", "H 5.70 5.78 22.42", "H 4.57 6.89 24.39", "H 4.72 8.46 23.59", "H 7.09 6.64 24.38", "H 7.24 8.22 23.60", "H 6.09 9.30 25.58", "H 5.94 7.72 26.35", "H 8.61 9.07 25.60", "H 8.46 7.48 26.36", "H 7.45 10.12 27.59", "H 7.31 8.53 28.34", "H 9.83 8.32 28.42", "H 9.99 9.89 27.61", "H 9.30 9.80 29.25"]}, "run_times": ["rev-vdW-DF2 relaxation of a molecule in VASP, with the learned potential PET-MAD-S choosing the steps, 3 runs (61 atoms): 573 to 789 s each on 32 vCPUs (AMD EPYC).", "single points of a molecule in VASP, in rev-vdW-DF2, optB88-vdW, BEEF-vdW (61 atoms): 480 s on 32 vCPUs (AMD EPYC).", "single points of a molecule in VASP, in r²SCAN+rVV10 (61 atoms): 666 s on 32 vCPUs (Intel Xeon).", "rev-vdW-DF2 relaxation of a molecule in VASP, with the learned potential PET-MAD-S choosing the steps (2 atoms): 160 s on 8 vCPUs (AMD EPYC).", "single points of a molecule in VASP, in rev-vdW-DF2, optB88-vdW, BEEF-vdW (2 atoms): 206 s on 8 vCPUs (AMD EPYC).", "single points of a molecule in VASP, in r²SCAN+rVV10 (2 atoms): 183 s on 8 vCPUs (AMD EPYC).", "search over packings with the learned potential PET-MAD-S and D3, 6 runs (28 to 76 atoms): 112 to 729 s each on 16 vCPUs (AMD EPYC, Intel Xeon).", "rev-vdW-DF2 relaxation in VASP, with the learned potential PET-MAD-S choosing the steps, 7 runs (76 to 160 atoms): 2,524 to 17,961 s each on 32 vCPUs (AMD EPYC).", "rev-vdW-DF2 relaxation in VASP, with the learned potential PET-MAD-S choosing the steps, 5 runs (16 to 40 atoms): 719 to 2,121 s each on 16 vCPUs (AMD EPYC, Intel Xeon).", "single points in VASP, in rev-vdW-DF2, optB88-vdW, BEEF-vdW, 3 runs (76 to 160 atoms): 1,792 to 5,000 s each on 32 vCPUs (AMD EPYC).", "single points in VASP, in r²SCAN+rVV10, 4 runs (16 to 160 atoms): 2,623 to 16,212 s each on 32 vCPUs (AMD EPYC, Intel Xeon).", "single points in VASP, in rev-vdW-DF2, with spin, 2 runs (76 to 160 atoms): 1,411 to 2,259 s each on 32 vCPUs (AMD EPYC).", "single points in VASP, in rev-vdW-DF2, optB88-vdW, BEEF-vdW, 3 runs (16 to 40 atoms): 2,083 to 6,000 s each on 16 vCPUs (AMD EPYC).", "search over packings with the learned potential PET-MAD-S and D3, 6 runs (64 to 160 atoms): 327 to 1,357 s each on 32 vCPUs (AMD EPYC, Intel Xeon)."]}